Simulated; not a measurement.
{"material": "P6₃/mmc Zn(0001) on P6₃mc GaN(10-10)", "family": "metals on semiconductors and insulators", "design": {"substrate": "GaN", "film": "Zn", "fit": 1}, "method": "One abrupt interface between two stoichiometric slabs in vacuum, at 0 K, with the film strained to the substrate. Indices are on the axes of each space group's standard setting. Each crystal was relaxed beforehand in r²SCAN+rVV10 in VASP. The learned potential PET-MAD ranked its faces and endings, and with D3 chose the arrangement, and but for magnetic metals and some other magnets set the film's thinning and inner displacements and each slab's far face, which DFT holds as they are. r²SCAN+rVV10 in our DFT code (PAW, 480 eV, dipole correction) relaxed up to 6 Å on each side of the interface, and the same atoms of each slab alone, for up to three pairs of endings. The values are those of the pair with the highest work of separation less the cost of its two cuts, which is the potential's less what the bare slabs gain in DFT. Band edges are those of the unstrained bulk crystals in HSE06, plus any spin–orbit shift from r²SCAN in VASP, lined up by the atoms' potentials in each slab's middle, and followed to the interface along any field there.", "check_against_measurements": {"summary": "The barriers were compared with published measurements on 249 pairs, whatever face was measured and with a pair's two barriers related by its measured gap, and were 0.45 eV off for electrons and 0.53 for holes (root mean square), with the largest misses on wide gaps. Their differences between two substrates under one metal beat predicting none, though for electrons only narrowly without the gaps of over 5 eV, but those between two metals on one substrate didn't: they were 0.44 eV off against 0.38, though 70% of those measured at 0.2 eV or more had the right sign. The works were compared with those of 62 pairs, mostly from liquid drops on ceramics or glass and then raised by 28% (the median by which the solid metals' calculated surface energies exceed their liquids' measured surface tensions), and were 0.76 J/m² too high on average, most of all on nitrides, SiC and diamond, and their differences were worse than predicting none (1.04 against 0.54 J/m²). The dipole is unchecked. Where two metals' barriers were calculated to differ by 0.65 eV or more, the measured difference was typically a third of that, so a ranking of metals is the calculation's, and may not hold in real contacts. The 25 electron barriers that were calculated at 0.6 eV or less, with 1.5 eV or more for holes, were 0.5 eV too low on average. About a fifth of the library was added after this comparison: most of its magnets, ordered alloys and semimetals, every crystal of over 24 atoms, and those with Pr, Nd or a noble gas. Eleven electron barriers with those metals, seven of them Cr's, were then 0.77 eV off, or 0.43 without Cr on BN, which was 2.2 eV too low. Three more were stopped unfinished.", "properties": {"electron barrier": {"bar": "missed, with an error in a change of substrate of 0.63 eV, against a bar of 0.40 and 1.31 for predicting no change", "least_change_taken_as_resolved": "0.65 eV"}, "hole barrier": {"bar": "missed, with an error in a change of substrate of 0.80 eV, against a bar of 0.40 and 1.71 for predicting no change", "least_change_taken_as_resolved": "0.8 eV"}}, "failed": {"a barrier's change between two metals on one substrate": "an error of 0.44 eV, against a bar of 0.40 and 0.38 for predicting no change", "work of separation": "an error in a change of 1.04 J/m², against a bar of 0.45 and 0.54 for predicting no change"}}, "warnings": ["Nothing tests how far the two crystals would react in time, or whether this interface could be grown. Other faces, endings or oxygen contents can give very different values."], "caution": "Some of these results are doubtful; see the notes after them.", "substrate": {"formula": "GaN", "space_group": "P6_3mc", "lattice_lengths_A": [3.182, 3.182, 5.183], "face": "(10-10)", "cells_in_the_ending": 1, "outer_planes_before_relaxing": "GaN, GaN at 0.9 Å, GaN at 2.8 Å", "on_the_relaxed_bare_face": "each element's outermost atom lies at a depth of 0.0 Å for N and 0.2 Å for Ga", "hse06_gap_eV": 3.2, "r2scan_rvv10_gap_without_spin_orbit_coupling_eV": 2.32, "spin_orbit_coupling_included": true, "bare_ionisation_energy_eV": 6.54, "bare_electron_affinity_eV": 3.34}, "film": {"formula": "Zn", "space_group": "P6_3/mmc", "lattice_lengths_A": [2.628, 2.628, 4.727], "face": "(0001)", "cells_in_the_ending": 1, "outer_planes_before_relaxing": "Zn, Zn at 2.4 Å", "note": "The lattice lengths are the unstrained crystal's, and the bare levels the strained film's.", "bare_work_function_eV": 4.32}, "fit": "8 cells of Zn(0001) on 3 of GaN(10-10), with [11-20] along [0001], in 49.5 Å² and 124 atoms; the film is strained by +4.9% and −1.4% in the plane and −4.0% along its normal", "values": {"electron_barrier_eV": 1.1, "hole_barrier_eV": 2.1, "work_of_separation_J_per_m2": 1.32, "shortest_distance_across_A": 1.96, "interface_dipole_eV": -0.12}, "standard_errors": {}, "definitions": {"electron_barrier_eV": "The substrate's conduction edge less the Fermi level.", "hole_barrier_eV": "The Fermi level less the substrate's valence edge.", "work_of_separation_J_per_m2": "The energy to part the interface into two relaxed slabs, with the film still strained.", "shortest_distance_across_A": "The shortest distance between an atom of the substrate and one of the film.", "interface_dipole_eV": "How far joining raises the film's levels against the substrate's, from where a common vacuum level puts them."}, "search": ["the learned potential PET-MAD, with D3's dispersion, relaxed 32 placings, and has a work of separation of 1.58 J/m² for this one", "GaN ends, before relaxing and in one cell of its face, in GaN, GaN at 0.9 Å, GaN at 2.8 Å", "Zn ends, before relaxing and in one cell of its face, in Zn, Zn at 2.4 Å"], "other_endings": [], "bonding": "shortest distance across 1.96 Å (Zn–N, the film's atom first); contacts within 1.17 times their covalent radii and 0.7 Å of both atoms' shortest: Zn–N 6.1 per nm² at 1.96–2.00 Å, Zn–Ga 6.1 per nm² at 2.61–2.70 Å", "structure": {"cell_A": [[0.0, 5.183, 0.0], [-9.547, 0.0, 0.0], [0.0, 0.0, 43.2]], "symbols": "Ga N Ga N Ga N Ga N Ga N Ga N Ga N Ga N Ga N Ga N Ga N Ga N Ga N Ga N Ga N Ga N Ga N Ga N Ga N Ga N Ga N Ga N Ga N Ga N Ga N Ga N Ga N Ga N Ga N Ga N Ga N Ga N Ga N Ga N Ga N Ga N Ga N Ga N Ga N Ga N Ga N Ga N Zn Zn Zn Zn Zn Zn Zn Zn Zn Zn Zn Zn Zn Zn Zn Zn Zn Zn Zn Zn Zn Zn Zn Zn Zn Zn Zn Zn Zn Zn Zn Zn Zn Zn Zn Zn Zn Zn Zn Zn", "substrate_atoms": 84, "positions_from_the_learned_potential_A": [[-3.18, 5.01, 7.37], [-3.18, 3.22, 7.1], [-4.77, 2.61, 7.91], [-4.77, 0.66, 7.98], [-4.77, 5.16, 9.88], [-4.77, 3.22, 9.83], [-6.36, 2.61, 10.74], [-6.37, 0.65, 10.75], [-3.18, 5.18, 12.58], [-3.18, 3.23, 12.58], [-4.77, 2.59, 13.5], [-4.77, 0.64, 13.5], [-4.77, 5.18, 15.34], [-4.77, 3.23, 15.34], [-6.36, 2.59, 16.26], [-6.36, 0.64, 16.26], [-3.18, 5.18, 18.1], [-3.18, 3.23, 18.1], [-4.77, 2.59, 19.02], [-4.77, 0.64, 19.02], [-4.77, 0.0, 20.83], [-4.77, 3.23, 20.86], [-6.36, 2.59, 21.74], [-6.37, 0.64, 21.73], [-3.18, 0.0, 23.55], [-3.17, 3.24, 23.61], [-4.78, 2.61, 24.49], [-4.77, 0.67, 24.4], [-0.0, 5.01, 7.37], [-9.55, 3.22, 7.1], [-1.59, 2.61, 7.91], [-1.59, 0.66, 7.98], [-1.59, 5.16, 9.88], [-1.59, 3.22, 9.83], [-3.18, 2.61, 10.74], [-3.18, 0.65, 10.75], [-0.0, 5.18, 12.58], [-0.0, 3.23, 12.58], [-1.59, 2.59, 13.5], [-1.59, 0.64, 13.5], [-1.59, 5.18, 15.34], [-1.59, 3.23, 15.34], [-3.18, 2.59, 16.26], [-3.18, 0.64, 16.26], [-0.0, 5.18, 18.1], [-0.0, 3.23, 18.1], [-1.59, 2.59, 19.02], [-1.59, 0.64, 19.02], [-1.58, 0.0, 20.84], [-1.58, 3.23, 20.86], [-3.18, 2.59, 21.75], [-3.18, 0.64, 21.73], [-9.54, 5.18, 23.64], [-0.01, 3.22, 23.66], [-1.61, 2.55, 24.54], [-1.62, 0.63, 24.48], [-6.37, 5.01, 7.37], [-6.36, 3.22, 7.1], [-7.95, 2.61, 7.91], [-7.96, 0.66, 7.98], [-7.96, 5.16, 9.88], [-7.96, 3.22, 9.83], [-9.55, 2.61, 10.74], [-0.0, 0.65, 10.75], [-6.36, 5.18, 12.58], [-6.36, 3.23, 12.58], [-7.96, 2.59, 13.5], [-7.96, 0.64, 13.5], [-7.96, 5.18, 15.34], [-7.96, 3.23, 15.34], [-9.55, 2.59, 16.26], [-9.55, 0.64, 16.26], [-6.36, 5.18, 18.1], [-6.36, 3.23, 18.1], [-7.96, 2.59, 19.02], [-7.96, 0.64, 19.02], [-7.97, 0.0, 20.84], [-7.97, 3.23, 20.86], [-0.0, 2.58, 21.78], [-9.55, 0.63, 21.79], [-6.36, 0.01, 23.54], [-6.37, 3.25, 23.6], [-7.94, 2.57, 24.51], [-7.92, 0.64, 24.48], [-6.93, 2.32, 36.1], [-6.16, 1.02, 33.77], [-6.92, 2.32, 31.54], [-6.07, 0.86, 28.51], [-7.25, 2.61, 27.09], [-4.54, 1.02, 36.1], [-3.78, 4.91, 33.77], [-4.54, 1.02, 31.54], [-3.63, 4.93, 28.51], [-4.73, 0.38, 26.31], [-6.93, 4.91, 36.1], [-6.16, 3.61, 33.77], [-6.92, 4.91, 31.54], [-6.06, 3.58, 29.35], [-7.54, 5.09, 26.29], [-4.54, 3.62, 36.1], [-3.78, 2.32, 33.77], [-4.54, 3.61, 31.54], [-3.8, 2.31, 29.35], [-4.78, 3.08, 27.04], [-2.16, 2.32, 36.1], [-1.39, 1.02, 33.77], [-2.15, 2.32, 31.54], [-1.55, 1.04, 29.37], [-2.28, 2.52, 27.18], [-9.32, 1.02, 36.1], [-8.55, 4.91, 33.77], [-9.31, 1.02, 31.54], [-8.37, 4.87, 29.3], [-9.49, 1.08, 27.42], [-2.16, 4.91, 36.1], [-1.39, 3.61, 33.77], [-2.15, 4.91, 31.54], [-1.38, 3.67, 29.4], [-1.93, 5.1, 26.32], [-9.32, 3.62, 36.1], [-8.55, 2.32, 33.77], [-9.31, 3.61, 31.54], [-8.5, 2.3, 29.41], [-9.53, 3.64, 27.06]], "relaxed_positions_A": [[-3.18, 5.01, 7.37], [-3.18, 3.22, 7.1], [-4.77, 2.61, 7.91], [-4.77, 0.66, 7.98], [-4.77, 5.16, 9.88], [-4.77, 3.22, 9.83], [-6.36, 2.61, 10.74], [-6.37, 0.65, 10.75], [-3.18, 5.18, 12.58], [-3.18, 3.23, 12.58], [-4.77, 2.59, 13.5], [-4.77, 0.64, 13.5], [-4.77, 5.18, 15.34], [-4.77, 3.23, 15.34], [-6.36, 2.59, 16.26], [-6.36, 0.64, 16.26], [-3.18, 5.18, 18.1], [-3.18, 3.23, 18.1], [-4.77, 2.59, 19.02], [-4.77, 0.64, 19.02], [-4.77, -0.0, 20.83], [-4.77, 3.23, 20.85], [-6.36, 2.58, 21.75], [-6.36, 0.64, 21.72], [-3.19, 0.01, 23.55], [-3.18, 3.25, 23.6], [-4.77, 2.6, 24.51], [-4.77, 0.68, 24.4], [-0.0, 5.01, 7.37], [-9.55, 3.22, 7.1], [-1.59, 2.61, 7.91], [-1.59, 0.66, 7.98], [-1.59, 5.16, 9.88], [-1.59, 3.22, 9.83], [-3.18, 2.61, 10.74], [-3.18, 0.65, 10.75], [0.0, 5.18, 12.58], [0.0, 3.23, 12.58], [-1.59, 2.59, 13.5], [-1.59, 0.64, 13.5], [-1.59, 5.18, 15.34], [-1.59, 3.23, 15.34], [-3.18, 2.59, 16.26], [-3.18, 0.64, 16.26], [0.0, 5.18, 18.1], [0.0, 3.23, 18.1], [-1.59, 2.59, 19.02], [-1.59, 0.64, 19.02], [-1.58, -0.0, 20.85], [-1.58, 3.23, 20.86], [-3.18, 2.58, 21.76], [-3.18, 0.64, 21.72], [-9.55, 5.18, 23.64], [-0.0, 3.22, 23.67], [-1.62, 2.56, 24.55], [-1.62, 0.63, 24.47], [-6.37, 5.01, 7.37], [-6.36, 3.22, 7.1], [-7.95, 2.61, 7.91], [-7.96, 0.66, 7.98], [-7.96, 5.16, 9.88], [-7.96, 3.22, 9.83], [-9.55, 2.61, 10.74], [-0.0, 0.65, 10.75], [-6.36, 5.18, 12.58], [-6.36, 3.23, 12.58], [-7.96, 2.59, 13.5], [-7.96, 0.64, 13.5], [-7.96, 5.18, 15.34], [-7.96, 3.23, 15.34], [-9.55, 2.59, 16.26], [-9.55, 0.64, 16.26], [-6.36, 5.18, 18.1], [-6.36, 3.23, 18.1], [-7.96, 2.59, 19.02], [-7.96, 0.64, 19.02], [-7.97, -0.0, 20.85], [-7.97, 3.23, 20.86], [-0.0, 2.58, 21.79], [-9.55, 0.63, 21.78], [-6.35, 0.01, 23.55], [-6.36, 3.24, 23.59], [-7.93, 2.56, 24.52], [-7.92, 0.63, 24.46], [-6.98, 2.32, 36.14], [-6.22, 1.02, 33.82], [-6.98, 2.31, 31.58], [-6.11, 0.87, 28.55], [-7.24, 2.6, 27.07], [-4.6, 1.02, 36.14], [-3.83, 4.9, 33.82], [-4.59, 1.02, 31.58], [-3.61, 4.93, 28.55], [-4.72, 0.38, 26.33], [-6.98, 4.91, 36.14], [-6.22, 3.61, 33.82], [-6.98, 4.9, 31.58], [-6.1, 3.58, 29.38], [-7.53, 5.15, 26.3], [-4.6, 3.61, 36.14], [-3.83, 2.31, 33.82], [-4.59, 3.61, 31.58], [-3.82, 2.31, 29.39], [-4.77, 3.11, 27.07], [-2.21, 2.32, 36.14], [-1.45, 1.02, 33.82], [-2.21, 2.31, 31.58], [-1.54, 1.03, 29.42], [-2.27, 2.49, 27.18], [-9.37, 1.02, 36.14], [-8.61, 4.9, 33.82], [-9.37, 1.02, 31.58], [-8.43, 4.89, 29.39], [-9.49, 1.08, 27.45], [-2.21, 4.91, 36.14], [-1.45, 3.61, 33.82], [-2.21, 4.9, 31.58], [-1.42, 3.65, 29.46], [-1.91, 5.11, 26.31], [-9.37, 3.61, 36.14], [-8.61, 2.31, 33.82], [-9.37, 3.61, 31.58], [-8.51, 2.32, 29.44], [-9.51, 3.68, 27.17]], "largest_force_eV_per_A": 0.054}, "notes_on_the_results": {"known_limit": "Against measurements of liquid metals on crystals with a gap, this method's works of separation did worse than predicting no change. They are those of ideal, clean faces, and can be many times the measured ones, above all on diamond, SiC and nitrides. "}, "run_times": ["structure search with the learned potential PET-MAD and D3 (124 atoms): 189 s on 16 vCPUs (Intel Xeon).", "r²SCAN+rVV10 potentials and edges of a bulk crystal in our DFT code (4 atoms): 6 s on 16 vCPUs (Intel Xeon).", "HSE06 band edges of a bulk crystal in our DFT code (4 atoms): 9 s on 16 vCPUs (Intel Xeon).", "r²SCAN+rVV10 relaxation of a slab in our DFT code, 3 runs (40 to 124 atoms): 19 to 626 s each on 16 vCPUs (AMD EPYC, Intel Xeon).", "r²SCAN+rVV10 single point of a slab in our DFT code, 3 runs (40 to 124 atoms): 20 to 260 s each on 16 vCPUs (AMD EPYC)."]}